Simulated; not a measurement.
{"material": "Pm-3m FeCo(110) on Pm-3m BaZrO₃(100)", "family": "metals on semiconductors and insulators", "design": {"substrate": "BaZrO3", "film": "FeCo", "fit": 1}, "method": "One abrupt interface between two stoichiometric slabs in vacuum, at 0 K, with the film strained to the substrate. Indices are on the axes of each space group's standard setting. Each crystal was relaxed beforehand in r²SCAN+rVV10 in VASP. The learned potential PET-MAD ranked its faces and endings, and with D3 chose the arrangement, and but for magnetic metals and some other magnets set the film's thinning and inner displacements and each slab's far face, which DFT holds as they are. r²SCAN+rVV10 in our DFT code (PAW, 480 eV, dipole correction) relaxed up to 6 Å on each side of the interface, and the same atoms of each slab alone, for up to three pairs of endings. The values are those of the pair with the highest work of separation less the cost of its two cuts, which is the potential's less what the bare slabs gain in DFT. Band edges are those of the unstrained bulk crystals in HSE06, plus any spin–orbit shift from r²SCAN in VASP, lined up by the atoms' potentials in each slab's middle, and followed to the interface along any field there.", "check_against_measurements": {"summary": "The barriers were compared with published measurements on 249 pairs, whatever face was measured and with a pair's two barriers related by its measured gap, and were 0.45 eV off for electrons and 0.53 for holes (root mean square), with the largest misses on wide gaps. Their differences between two substrates under one metal beat predicting none, though for electrons only narrowly without the gaps of over 5 eV, but those between two metals on one substrate didn't: they were 0.44 eV off against 0.38, though 70% of those measured at 0.2 eV or more had the right sign. The works were compared with those of 62 pairs, mostly from liquid drops on ceramics or glass and then raised by 28% (the median by which the solid metals' calculated surface energies exceed their liquids' measured surface tensions), and were 0.76 J/m² too high on average, most of all on nitrides, SiC and diamond, and their differences were worse than predicting none (1.04 against 0.54 J/m²). The dipole is unchecked. Where two metals' barriers were calculated to differ by 0.65 eV or more, the measured difference was typically a third of that, so a ranking of metals is the calculation's, and may not hold in real contacts. The 25 electron barriers that were calculated at 0.6 eV or less, with 1.5 eV or more for holes, were 0.5 eV too low on average. About a fifth of the library was added after this comparison: most of its magnets, ordered alloys and semimetals, every crystal of over 24 atoms, and those with Pr, Nd or a noble gas. Eleven electron barriers with those metals, seven of them Cr's, were then 0.77 eV off, or 0.43 without Cr on BN, which was 2.2 eV too low. Three more were stopped unfinished.", "properties": {"electron barrier": {"bar": "missed, with an error in a change of substrate of 0.63 eV, against a bar of 0.40 and 1.31 for predicting no change", "least_change_taken_as_resolved": "0.65 eV"}, "hole barrier": {"bar": "missed, with an error in a change of substrate of 0.80 eV, against a bar of 0.40 and 1.71 for predicting no change", "least_change_taken_as_resolved": "0.8 eV"}}, "failed": {"a barrier's change between two metals on one substrate": "an error of 0.44 eV, against a bar of 0.40 and 0.38 for predicting no change", "work of separation": "an error in a change of 1.04 J/m², against a bar of 0.45 and 0.54 for predicting no change"}}, "known_limit": "Against measurements of liquid metals on crystals with a gap, this method's works of separation did worse than predicting no change. They are those of ideal, clean faces, and can be many times the measured ones, above all on diamond, SiC and nitrides.", "warnings": ["Nothing tests how far the two crystals would react in time, or whether this interface could be grown. Other faces, endings or oxygen contents can give very different values."], "substrate": {"formula": "BaZrO3", "space_group": "Pm-3m", "lattice_lengths_A": [4.195, 4.195, 4.195], "face": "(100)", "cells_in_the_ending": 1, "outer_planes_before_relaxing": "ZrO₂, BaO at 2.1 Å", "on_the_relaxed_bare_face": "each element's outermost atom lies at a depth of 0.0 Å for O, 0.0 Å for Zr and 1.9 Å for Ba", "hse06_gap_eV": 4.68, "r2scan_rvv10_gap_without_spin_orbit_coupling_eV": 3.74, "spin_orbit_coupling_included": true, "bare_ionisation_energy_eV": 6.45, "bare_electron_affinity_eV": 1.77}, "film": {"formula": "FeCo", "space_group": "Pm-3m", "lattice_lengths_A": [2.828, 2.828, 2.828], "face": "(110)", "cells_in_the_ending": 1, "outer_planes_before_relaxing": "FeCo, FeCo at 2.0 Å", "on_the_relaxed_bare_face": "each element's outermost atom lies at a depth of 0.0 Å for Fe and 0.1 Å for Co", "note": "The lattice lengths are the unstrained crystal's, and the bare levels the strained film's.", "bare_work_function_eV": 4.95}, "fit": "3 cells of FeCo(110) on 2 of BaZrO₃(100), with [1-10] along [010], in 35.2 Å² and 86 atoms; the film is strained by +4.9% and −1.1% in the plane and −2.1% along its normal", "values": {"electron_barrier_eV": 1.44, "hole_barrier_eV": 3.24, "work_of_separation_J_per_m2": 1.71, "shortest_distance_across_A": 1.95, "interface_dipole_eV": 1.75}, "standard_errors": {}, "definitions": {"electron_barrier_eV": "The substrate's conduction edge less the Fermi level.", "hole_barrier_eV": "The Fermi level less the substrate's valence edge.", "work_of_separation_J_per_m2": "The energy to part the interface into two relaxed slabs, with the film still strained.", "shortest_distance_across_A": "The shortest distance between an atom of the substrate and one of the film.", "interface_dipole_eV": "How far joining raises the film's levels against the substrate's, from where a common vacuum level puts them."}, "search": ["the learned potential PET-MAD, with D3's dispersion, relaxed 32 placings of 2 pairs of endings, and has a work of separation of 1.84 J/m² for this one", "BaZrO₃ ends, before relaxing and in one cell of its face, in ZrO₂, BaO at 2.1 Å", "FeCo ends, before relaxing and in one cell of its face, in FeCo, FeCo at 2.0 Å", "the potential has no spin, and was given Cr in place of Fe and Ni in place of Co", "in the search, ferromagnetic FeCo kept its bulk's structure throughout"], "other_endings": ["in the same DFT with BaZrO₃ ending in BaO, ZrO₂ at 2.1 Å, which ranks 0.61 J/m² behind: electron barrier 1.06 eV, hole barrier 3.62 eV, dipole +3.70 eV and work of separation 1.11 J/m², with a bare ionisation energy of 4.87 eV for BaZrO₃ and Fe–O nearest across (its joined cell's furthest atom, of Fe, moved 0.50 Å)"], "bonding": "shortest distance across 1.95 Å (Co–O, the film's atom first); contacts within 1.17 times their covalent radii and 0.7 Å of both atoms' shortest: Co–O 2.8 per nm² at 1.95 Å, Fe–O 5.7 per nm² at 2.08 Å, Co–Zr 5.7 per nm² at 2.65 Å", "structure": {"cell_A": [[4.195, 0.0, 0.0], [0.0, 8.389, 0.0], [0.0, 0.0, 44.8]], "symbols": "Ba O Zr O O Ba O Zr O O Ba O Zr O O Ba O Zr O O Ba O Zr O O Ba O Zr O O Ba O Zr O O Ba O Zr O O Ba O Zr O O Ba O Zr O O Fe Co Fe Co Fe Co Fe Co Fe Co Fe Co Fe Co Fe Co Fe Co Fe Co Fe Co Fe Co Fe Co Fe Co Fe Co Fe Co Fe Co Fe Co", "substrate_atoms": 50, "positions_from_the_learned_potential_A": [[0.01, 0.0, 7.06], [2.09, 2.09, 6.91], [2.1, 2.1, 8.96], [4.19, 2.09, 8.98], [2.1, 8.39, 8.98], [0.0, 8.39, 11.13], [2.1, 2.1, 11.11], [2.1, 2.1, 13.2], [0.0, 2.1, 13.2], [2.1, 0.0, 13.2], [0.0, 0.0, 15.29], [2.1, 2.1, 15.29], [2.1, 2.1, 17.39], [0.0, 2.1, 17.39], [2.1, 0.0, 17.39], [0.0, 0.0, 19.49], [2.1, 2.1, 19.49], [2.1, 2.1, 21.57], [4.19, 2.1, 21.61], [2.09, 0.01, 21.58], [0.02, 8.38, 23.61], [2.08, 2.14, 23.68], [2.1, 2.12, 25.77], [0.0, 2.33, 26.1], [2.1, 0.01, 25.45], [0.01, 4.2, 7.06], [2.09, 6.29, 6.91], [2.1, 6.29, 8.96], [4.19, 6.29, 8.98], [2.1, 4.19, 8.98], [0.0, 4.19, 11.13], [2.1, 6.29, 11.11], [2.1, 6.29, 13.2], [0.0, 6.29, 13.2], [2.1, 4.19, 13.2], [0.0, 4.19, 15.29], [2.1, 6.29, 15.29], [2.1, 6.29, 17.39], [0.0, 6.29, 17.39], [2.1, 4.19, 17.39], [0.0, 4.19, 19.49], [2.1, 6.29, 19.49], [2.09, 6.29, 21.57], [0.0, 6.31, 21.62], [2.1, 4.2, 21.56], [0.0, 4.19, 23.71], [2.1, 6.28, 23.69], [2.1, 6.27, 25.76], [0.0, 6.07, 26.08], [2.1, 4.2, 25.55], [2.11, 2.8, 37.89], [0.01, 4.2, 37.89], [0.01, 2.8, 35.93], [2.11, 4.2, 35.93], [2.11, 2.8, 33.97], [0.01, 4.2, 33.97], [0.01, 2.8, 32.01], [2.11, 4.2, 32.01], [2.11, 2.8, 30.05], [0.01, 4.2, 30.05], [0.01, 2.8, 28.1], [2.11, 4.2, 28.1], [2.11, 5.6, 37.89], [0.01, 7.0, 37.89], [0.01, 5.6, 35.93], [2.11, 7.0, 35.93], [2.11, 5.6, 33.97], [0.01, 7.0, 33.97], [0.01, 5.6, 32.01], [2.11, 7.0, 32.01], [2.11, 5.6, 30.05], [0.01, 7.0, 30.05], [0.01, 5.6, 28.1], [2.11, 7.0, 28.1], [2.11, 0.01, 37.89], [0.01, 1.4, 37.89], [0.01, 0.01, 35.93], [2.11, 1.4, 35.93], [2.11, 0.01, 33.97], [0.01, 1.4, 33.97], [0.01, 0.01, 32.01], [2.11, 1.4, 32.01], [2.11, 0.01, 30.05], [0.01, 1.4, 30.05], [0.01, 0.01, 28.1], [2.11, 1.4, 28.1]], "relaxed_positions_A": [[0.01, 0.0, 7.06], [2.09, 2.09, 6.91], [2.1, 2.1, 8.96], [4.19, 2.09, 8.98], [2.1, 8.39, 8.98], [0.0, 8.39, 11.13], [2.1, 2.1, 11.11], [2.1, 2.1, 13.2], [0.0, 2.1, 13.2], [2.1, 0.0, 13.2], [0.0, 0.0, 15.29], [2.1, 2.1, 15.29], [2.1, 2.1, 17.39], [0.0, 2.1, 17.39], [2.1, 0.0, 17.39], [0.0, 0.0, 19.49], [2.1, 2.1, 19.49], [2.1, 2.12, 21.58], [4.19, 2.08, 21.59], [2.1, 0.0, 21.62], [0.0, 8.39, 23.6], [2.1, 2.27, 23.69], [2.1, 2.02, 25.75], [-0.0, 2.24, 25.83], [2.1, 0.0, 25.28], [0.01, 4.2, 7.06], [2.09, 6.29, 6.91], [2.1, 6.29, 8.96], [4.19, 6.29, 8.98], [2.1, 4.19, 8.98], [0.0, 4.19, 11.13], [2.1, 6.29, 11.11], [2.1, 6.29, 13.2], [0.0, 6.29, 13.2], [2.1, 4.19, 13.2], [0.0, 4.19, 15.29], [2.1, 6.29, 15.29], [2.1, 6.29, 17.39], [0.0, 6.29, 17.39], [2.1, 4.19, 17.39], [0.0, 4.19, 19.49], [2.1, 6.29, 19.49], [2.1, 6.27, 21.58], [-0.0, 6.31, 21.59], [2.1, 4.19, 21.49], [0.0, 4.19, 23.77], [2.1, 6.12, 23.69], [2.1, 6.37, 25.75], [-0.0, 6.15, 25.83], [2.1, 4.2, 25.93], [2.09, 2.8, 37.94], [-0.0, 4.2, 37.94], [-0.0, 2.8, 35.98], [2.09, 4.2, 35.98], [2.09, 2.8, 34.03], [-0.0, 4.2, 34.03], [-0.0, 2.82, 32.01], [2.1, 4.2, 32.04], [2.09, 2.86, 30.01], [-0.0, 4.2, 29.93], [-0.0, 2.58, 27.89], [2.1, 4.2, 27.89], [2.09, 5.6, 37.94], [-0.0, 6.99, 37.94], [-0.0, 5.6, 35.98], [2.09, 6.99, 35.98], [2.09, 5.6, 34.03], [-0.0, 6.99, 34.03], [-0.0, 5.58, 32.01], [2.1, 6.97, 32.07], [2.09, 5.54, 30.01], [-0.0, 6.98, 30.08], [-0.0, 5.82, 27.89], [2.1, 7.05, 28.32], [2.09, 0.0, 37.94], [-0.0, 1.4, 37.94], [-0.0, 0.0, 35.98], [2.09, 1.4, 35.98], [2.09, 0.0, 34.03], [-0.0, 1.4, 34.03], [-0.0, 0.0, 32.05], [2.1, 1.43, 32.07], [2.09, 0.0, 30.18], [-0.0, 1.41, 30.08], [-0.0, 0.0, 28.13], [2.1, 1.34, 28.32]], "largest_force_eV_per_A": 0.054}, "run_times": ["structure search with the learned potential PET-MAD and D3 (86 atoms): 216 s on 16 vCPUs (AMD EPYC).", "r²SCAN+rVV10 potentials and edges of a bulk crystal in our DFT code (5 atoms): 5 s on 16 vCPUs (AMD EPYC).", "HSE06 band edges of a bulk crystal in our DFT code (5 atoms): 5 s on 16 vCPUs (AMD EPYC).", "r²SCAN+rVV10 relaxation of a slab in our DFT code, 5 runs (36 to 86 atoms): 29 to 1,150 s each on 16 vCPUs (AMD EPYC, Intel Xeon).", "r²SCAN+rVV10 single point of a slab in our DFT code, 5 runs (36 to 86 atoms): 35 to 554 s each on 16 vCPUs (AMD EPYC, Intel Xeon)."]}